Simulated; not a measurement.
{"material": "Pnma YF₃(010) on F-43m SiGe(110)", "family": "junctions of semiconductors and insulators", "design": {"substrate": "SiGe", "film": "YF3", "fit": 1}, "method": "One abrupt interface between two stoichiometric slabs in vacuum, at 0 K, with the film strained to the substrate. Indices are on the axes of each space group's standard setting. Each crystal was relaxed beforehand in r²SCAN+rVV10 in VASP. The learned potential PET-MAD ranked its faces and endings, and with D3 chose the arrangement, and but for magnetic metals and some other magnets set the film's thinning and inner displacements and each slab's far face, which DFT holds as they are. r²SCAN+rVV10 in our DFT code (PAW, 480 eV, dipole correction) relaxed up to 6 Å on each side of the interface, and the same atoms of each slab alone, for up to three pairs of endings. The values are those of the pair with the highest work of separation less the cost of its two cuts, which is the potential's less what the bare slabs gain in DFT. Band edges are those of the unstrained bulk crystals in HSE06, plus any spin–orbit shift from r²SCAN in VASP, lined up by the atoms' potentials in each slab's middle, and followed to the interface along any field there.", "check_against_measurements": {"summary": "The valence offsets were compared with published measurements on 103 pairs, whatever face was measured, and the conduction offsets on 40, many of them derived from measured gaps. They were 0.91 and 0.93 eV off (root mean square). Half of the valence offsets were within 0.38 eV, but 19 missed by over 1 eV, and the worst by 3.9 eV. Sorted afterwards, those with a face that is said to be made neutral by a partly filled plane, or with a warning of a field, did no better than predicting no change, and those with a gap of over 6 eV were about 1.2 eV off. The work and the dipole are unchecked. About a fifth of the library was added after this comparison: most of its magnets, ordered alloys and semimetals, every crystal of over 24 atoms, and those with Pr, Nd or a noble gas.", "properties": {"valence offset": {"bar": "missed, with a mean error in a change of 0.92 eV, against a bar of 0.35 and 1.76 for predicting no change", "least_change_taken_as_resolved": "0.95 eV"}, "conduction offset": {"bar": "missed, with a mean error in a change of 0.70 eV, against a bar of 0.35 and 1.42 for predicting no change", "least_change_taken_as_resolved": "0.95 eV"}}}, "known_limit": "Our DFT code often warns that a k-mesh, which is shifted off Γ, lacks the crystal's symmetry. For 107 bulk crystals with that warning, the HSE06 gaps were within 0.1 eV of VASP's. Its effect on the slabs is untested.", "warnings": ["Nothing tests how far the two crystals would react in time, or whether this interface could be grown. Other faces, endings or oxygen contents can give very different values."], "caution": "Some of these results are doubtful; see the notes after them.", "substrate": {"formula": "SiGe", "space_group": "F-43m", "lattice_lengths_A": [5.53, 5.53, 5.53], "face": "(110)", "cells_in_the_ending": 1, "outer_planes_before_relaxing": "SiGe, SiGe at 2.0 Å", "on_the_relaxed_bare_face": "each element's outermost atom lies at a depth of 0.0 Å for Ge and 0.8 Å for Si", "hse06_gap_eV": 1.01, "r2scan_rvv10_gap_without_spin_orbit_coupling_eV": 0.72, "spin_orbit_coupling_included": true, "bare_ionisation_energy_eV": 5.15, "bare_electron_affinity_eV": 4.15}, "film": {"formula": "YF3", "space_group": "Pnma", "lattice_lengths_A": [6.37, 6.835, 4.34], "face": "(010)", "cells_in_the_ending": 1, "outer_planes_before_relaxing": "F₂, Y₂F₂ at 1.3 Å, F₂ at 2.6 Å", "on_the_relaxed_bare_face": "each element's outermost atom lies at a depth of 0.0 Å for F and 1.2 Å for Y", "note": "The lattice lengths are the unstrained crystal's, and the bare levels the strained film's.", "hse06_gap_eV": 10.31, "r2scan_rvv10_gap_without_spin_orbit_coupling_eV": 8.72, "spin_orbit_coupling_included": true, "bare_ionisation_energy_eV": 10.77, "bare_electron_affinity_eV": 0.45}, "fit": "3 cells of YF₃(010) on 4 of SiGe(110), with [101] along [1-10], in 86.5 Å² and 248 atoms; the film is strained by +4.1% and +0.3% in the plane and −1.0% along its normal", "values": {"valence_offset_eV": -6.34, "conduction_offset_eV": 2.97, "work_of_separation_J_per_m2": 0.51, "shortest_distance_across_A": 1.7, "interface_dipole_eV": -0.73, "alignment": "straddling (type I), with the lower conduction edge in SiGe and the higher valence edge in SiGe"}, "standard_errors": {}, "definitions": {"valence_offset_eV": "The film's valence edge less the substrate's.", "conduction_offset_eV": "The film's conduction edge less the substrate's.", "work_of_separation_J_per_m2": "The energy to part the interface into two relaxed slabs, with the film still strained.", "shortest_distance_across_A": "The shortest distance between an atom of the substrate and one of the film.", "interface_dipole_eV": "How far joining raises the film's levels against the substrate's, from where a common vacuum level puts them."}, "search": ["the learned potential PET-MAD, with D3's dispersion, relaxed 32 placings, and has a work of separation of 0.56 J/m² for this one", "SiGe ends, before relaxing and in one cell of its face, in SiGe, SiGe at 2.0 Å", "YF₃ ends, before relaxing and in one cell of its face, in F₂, Y₂F₂ at 1.3 Å, F₂ at 2.6 Å", "the far face of SiGe, away from the interface, is capped with hydrogen, which the count of atoms includes"], "other_endings": [], "bonding": "shortest distance across 1.70 Å (F–Si, the film's atom first); contacts within 1.17 times their covalent radii and 0.7 Å of both atoms' shortest: F–Si 2.3 per nm² at 1.70–1.72 Å, Y–Ge 2.3 per nm² at 3.04–3.06 Å, Y–Si 2.3 per nm² at 3.13–3.19 Å", "structure": {"cell_A": [[7.821, 0.0, 0.0], [0.0, 11.061, 0.0], [0.0, 0.0, 57.6]], "symbols": "Ge Si Ge Si Ge Si Ge Si Ge Si Ge Si Ge Si Ge Si Ge Si Ge Si Ge Si Ge Si H H Ge Si Ge Si Ge Si Ge Si Ge Si Ge Si Ge Si Ge Si Ge Si Ge Si Ge Si Ge Si H H Ge Si Ge Si Ge Si Ge Si Ge Si Ge Si Ge Si Ge Si Ge Si Ge Si Ge Si Ge Si H H Ge Si Ge Si Ge Si Ge Si Ge Si Ge Si Ge Si Ge Si Ge Si Ge Si Ge Si Ge Si H H F F Y Y F F F F F F Y Y F F F F F F Y Y F F F F F F Y Y F F F F F F Y Y F F F F F F Y Y F F F F F F Y Y F F F F F F Y Y F F F F F F Y Y F F F F F F Y Y F F F F F F Y Y F F F F F F Y Y F F F F F F Y Y F F F F F F Y Y F F F F F F Y Y F F F F F F Y Y F F F F F F Y Y F F F F F F Y Y F F F F", "substrate_atoms": 104, "positions_from_the_learned_potential_A": [[1.96, 2.75, 7.94], [3.92, 1.4, 7.93], [0.01, 0.0, 9.86], [1.96, 4.15, 9.86], [1.96, 2.77, 11.82], [0.0, 1.38, 11.82], [0.0, 0.0, 13.77], [1.96, 4.15, 13.77], [1.96, 2.77, 15.73], [0.0, 1.38, 15.73], [0.0, 5.53, 17.68], [1.96, 4.15, 17.68], [1.96, 2.77, 19.64], [0.0, 1.38, 19.64], [0.0, 0.0, 21.59], [1.96, 4.15, 21.59], [1.96, 2.77, 23.55], [0.0, 1.38, 23.55], [7.82, 11.03, 25.49], [1.96, 4.21, 25.45], [1.97, 2.82, 27.36], [0.0, 1.5, 27.34], [0.11, 10.89, 28.95], [1.97, 4.21, 29.29], [1.96, 3.64, 6.69], [3.92, 0.52, 6.72], [1.96, 8.28, 7.94], [3.92, 6.93, 7.93], [0.01, 5.53, 9.86], [1.96, 9.68, 9.86], [1.96, 8.3, 11.82], [0.0, 6.91, 11.82], [0.0, 5.53, 13.77], [1.96, 9.68, 13.77], [1.96, 8.3, 15.73], [0.0, 6.91, 15.73], [0.0, 11.06, 17.68], [1.96, 9.68, 17.68], [1.96, 8.3, 19.64], [0.0, 6.91, 19.64], [0.0, 5.53, 21.59], [1.96, 9.68, 21.59], [1.96, 8.3, 23.55], [0.0, 6.91, 23.55], [7.82, 5.57, 25.54], [1.96, 9.64, 25.55], [1.97, 8.26, 27.53], [0.03, 6.84, 27.61], [0.05, 5.6, 29.67], [1.9, 9.48, 29.65], [1.96, 9.17, 6.69], [3.92, 6.05, 6.72], [5.87, 2.75, 7.94], [0.01, 1.4, 7.93], [3.92, 0.0, 9.86], [5.87, 4.15, 9.86], [5.87, 2.77, 11.82], [3.91, 1.38, 11.82], [3.91, 0.0, 13.77], [5.87, 4.15, 13.77], [5.87, 2.77, 15.73], [3.91, 1.38, 15.73], [3.91, 5.53, 17.68], [5.87, 4.15, 17.68], [5.87, 2.77, 19.64], [3.91, 1.38, 19.64], [3.91, 0.0, 21.59], [5.87, 4.15, 21.59], [5.87, 2.77, 23.55], [3.91, 1.38, 23.55], [3.92, 11.04, 25.5], [5.86, 4.18, 25.48], [5.85, 2.81, 27.43], [3.9, 1.44, 27.41], [3.74, 10.91, 29.13], [5.9, 4.29, 29.31], [5.87, 3.64, 6.69], [0.01, 0.52, 6.72], [5.87, 8.28, 7.94], [0.01, 6.93, 7.93], [3.92, 5.53, 9.86], [5.87, 9.68, 9.86], [5.87, 8.3, 11.82], [3.91, 6.91, 11.82], [3.91, 5.53, 13.77], [5.87, 9.68, 13.77], [5.87, 8.3, 15.73], [3.91, 6.91, 15.73], [3.91, 11.06, 17.68], [5.87, 9.68, 17.68], [5.87, 8.3, 19.64], [3.91, 6.91, 19.64], [3.91, 5.53, 21.59], [5.87, 9.68, 21.59], [5.87, 8.3, 23.55], [3.91, 6.91, 23.55], [3.91, 5.57, 25.53], [5.86, 9.62, 25.54], [5.85, 8.17, 27.49], [3.88, 6.81, 27.61], [3.89, 5.56, 29.67], [5.82, 9.94, 29.04], [5.87, 9.17, 6.69], [0.01, 6.05, 6.72], [4.16, 5.52, 50.91], [2.04, 2.98, 50.91], [6.0, 5.31, 49.66], [2.46, 4.79, 49.66], [2.11, 7.02, 49.74], [0.17, 4.25, 49.74], [2.13, 2.96, 48.35], [4.17, 5.62, 48.35], [3.75, 8.13, 47.54], [1.76, 5.41, 47.54], [7.69, 5.81, 46.25], [3.49, 6.22, 46.25], [3.85, 3.94, 46.24], [5.66, 6.91, 46.24], [1.75, 5.38, 44.98], [3.72, 8.14, 44.98], [4.13, 5.66, 44.13], [2.16, 2.91, 44.13], [6.01, 5.23, 42.86], [2.39, 4.82, 42.86], [2.02, 7.11, 42.86], [0.21, 4.13, 42.86], [2.16, 2.91, 41.59], [4.13, 5.66, 41.59], [3.72, 8.14, 40.74], [1.75, 5.39, 40.74], [7.69, 5.81, 39.48], [3.49, 6.22, 39.48], [3.86, 3.94, 39.48], [5.66, 6.92, 39.48], [1.75, 5.38, 38.21], [3.72, 8.14, 38.21], [4.13, 5.66, 37.36], [2.16, 2.91, 37.36], [5.99, 5.25, 36.11], [2.39, 4.81, 36.09], [2.05, 7.06, 36.05], [0.2, 4.2, 36.04], [2.01, 2.94, 34.76], [4.13, 5.66, 34.8], [3.86, 8.13, 34.0], [1.85, 5.3, 33.75], [7.75, 5.76, 32.76], [3.61, 6.34, 32.66], [3.91, 4.01, 32.56], [5.8, 6.7, 32.58], [2.0, 3.08, 30.55], [4.01, 8.21, 31.5], [6.76, 1.83, 50.91], [4.64, 10.36, 50.91], [0.79, 1.62, 49.66], [5.06, 1.1, 49.66], [4.72, 3.34, 49.74], [2.78, 0.56, 49.74], [4.74, 10.34, 48.35], [6.77, 1.93, 48.35], [6.35, 4.44, 47.54], [4.36, 1.73, 47.54], [2.48, 2.12, 46.25], [6.1, 2.53, 46.25], [6.46, 0.26, 46.24], [0.45, 3.22, 46.24], [4.36, 1.7, 44.98], [6.32, 4.45, 44.98], [6.74, 1.97, 44.13], [4.77, 10.28, 44.13], [0.79, 1.54, 42.86], [5.0, 1.13, 42.86], [4.62, 3.42, 42.86], [2.82, 0.44, 42.86], [4.77, 10.28, 41.59], [6.74, 1.97, 41.59], [6.32, 4.45, 40.74], [4.36, 1.7, 40.74], [2.48, 2.13, 39.48], [6.09, 2.54, 39.48], [6.46, 0.25, 39.48], [0.45, 3.23, 39.48], [4.36, 1.7, 38.21], [6.32, 4.45, 38.21], [6.74, 1.97, 37.36], [4.77, 10.28, 37.36], [0.78, 1.51, 36.1], [4.95, 1.15, 36.13], [4.6, 3.44, 36.07], [2.79, 0.43, 36.1], [4.78, 10.32, 34.84], [6.67, 1.97, 34.8], [6.25, 4.47, 33.88], [4.18, 1.75, 34.05], [2.32, 2.12, 32.64], [5.82, 2.52, 32.76], [6.32, 0.4, 32.59], [0.24, 3.44, 32.49], [4.14, 1.66, 31.53], [6.06, 3.19, 30.61], [1.55, 9.21, 50.91], [7.25, 6.67, 50.91], [3.39, 9.0, 49.66], [7.67, 8.48, 49.66], [7.33, 10.71, 49.74], [5.38, 7.93, 49.74], [7.34, 6.65, 48.35], [1.56, 9.3, 48.35], [1.14, 0.76, 47.54], [6.97, 9.1, 47.54], [5.08, 9.5, 46.25], [0.88, 9.91, 46.25], [1.24, 7.63, 46.24], [3.06, 10.59, 46.24], [6.96, 9.07, 44.98], [1.11, 0.76, 44.98], [1.52, 9.35, 44.13], [7.37, 6.6, 44.13], [3.4, 8.91, 42.86], [7.6, 8.51, 42.86], [7.23, 10.79, 42.86], [5.43, 7.82, 42.86], [7.37, 6.59, 41.59], [1.52, 9.35, 41.59], [1.11, 0.76, 40.74], [6.96, 9.07, 40.74], [5.08, 9.5, 39.48], [0.88, 9.91, 39.48], [1.25, 7.63, 39.48], [3.06, 10.6, 39.48], [6.96, 9.07, 38.21], [1.11, 0.76, 38.21], [1.52, 9.35, 37.36], [7.37, 6.6, 37.36], [3.42, 8.91, 36.11], [7.61, 8.52, 36.12], [7.25, 10.78, 36.1], [5.45, 7.79, 36.09], [7.43, 6.6, 34.8], [1.57, 9.25, 34.78], [1.08, 0.7, 33.99], [6.99, 9.11, 34.01], [5.14, 9.58, 32.73], [0.96, 9.82, 32.65], [1.43, 7.47, 32.55], [3.09, 10.53, 32.68], [7.0, 9.12, 31.57], [1.05, 0.72, 31.52]], "relaxed_positions_A": [[1.96, 2.75, 7.94], [3.92, 1.4, 7.93], [0.01, 0.0, 9.86], [1.96, 4.15, 9.86], [1.96, 2.77, 11.82], [0.0, 1.38, 11.82], [0.0, 0.0, 13.77], [1.96, 4.15, 13.77], [1.96, 2.77, 15.73], [0.0, 1.38, 15.73], [0.0, 5.53, 17.68], [1.96, 4.15, 17.68], [1.96, 2.77, 19.64], [0.0, 1.38, 19.64], [0.0, 0.0, 21.59], [1.96, 4.15, 21.59], [1.96, 2.77, 23.55], [0.0, 1.38, 23.55], [7.81, 11.0, 25.49], [1.94, 4.22, 25.44], [1.93, 2.84, 27.34], [-0.01, 1.49, 27.36], [-0.05, 10.79, 28.87], [2.0, 4.21, 29.25], [1.96, 3.64, 6.69], [3.92, 0.52, 6.72], [1.96, 8.28, 7.94], [3.92, 6.93, 7.93], [0.01, 5.53, 9.86], [1.96, 9.68, 9.86], [1.96, 8.3, 11.82], [0.0, 6.91, 11.82], [0.0, 5.53, 13.77], [1.96, 9.68, 13.77], [1.96, 8.3, 15.73], [0.0, 6.91, 15.73], [0.0, 11.06, 17.68], [1.96, 9.68, 17.68], [1.96, 8.3, 19.64], [0.0, 6.91, 19.64], [0.0, 5.53, 21.59], [1.96, 9.68, 21.59], [1.96, 8.3, 23.55], [0.0, 6.91, 23.55], [7.8, 5.58, 25.54], [1.96, 9.62, 25.54], [1.97, 8.24, 27.51], [0.01, 6.86, 27.59], [0.08, 5.61, 29.65], [1.88, 9.57, 29.54], [1.96, 9.17, 6.69], [3.92, 6.05, 6.72], [5.87, 2.75, 7.94], [0.01, 1.4, 7.93], [3.92, 0.0, 9.86], [5.87, 4.15, 9.86], [5.87, 2.77, 11.82], [3.91, 1.38, 11.82], [3.91, 0.0, 13.77], [5.87, 4.15, 13.77], [5.87, 2.77, 15.73], [3.91, 1.38, 15.73], [3.91, 5.53, 17.68], [5.87, 4.15, 17.68], [5.87, 2.77, 19.64], [3.91, 1.38, 19.64], [3.91, 0.0, 21.59], [5.87, 4.15, 21.59], [5.87, 2.77, 23.55], [3.91, 1.38, 23.55], [3.92, 11.02, 25.5], [5.85, 4.2, 25.46], [5.86, 2.83, 27.4], [3.87, 1.52, 27.36], [3.77, 10.83, 28.86], [5.94, 4.29, 29.26], [5.87, 3.64, 6.69], [0.01, 0.52, 6.72], [5.87, 8.28, 7.94], [0.01, 6.93, 7.93], [3.92, 5.53, 9.86], [5.87, 9.68, 9.86], [5.87, 8.3, 11.82], [3.91, 6.91, 11.82], [3.91, 5.53, 13.77], [5.87, 9.68, 13.77], [5.87, 8.3, 15.73], [3.91, 6.91, 15.73], [3.91, 11.06, 17.68], [5.87, 9.68, 17.68], [5.87, 8.3, 19.64], [3.91, 6.91, 19.64], [3.91, 5.53, 21.59], [5.87, 9.68, 21.59], [5.87, 8.3, 23.55], [3.91, 6.91, 23.55], [3.9, 5.58, 25.53], [5.86, 9.61, 25.56], [5.85, 8.23, 27.55], [3.91, 6.82, 27.6], [3.92, 5.54, 29.65], [5.74, 9.73, 29.45], [5.87, 9.17, 6.69], [0.01, 6.05, 6.72], [4.25, 5.46, 50.84], [2.13, 2.92, 50.84], [6.1, 5.25, 49.59], [2.55, 4.72, 49.59], [2.21, 6.96, 49.67], [0.27, 4.18, 49.66], [2.23, 2.9, 48.28], [4.26, 5.55, 48.28], [3.84, 8.07, 47.47], [1.85, 5.35, 47.47], [7.79, 5.74, 46.18], [3.58, 6.16, 46.18], [3.94, 3.88, 46.17], [5.76, 6.84, 46.17], [1.85, 5.32, 44.91], [3.81, 8.07, 44.91], [4.22, 5.6, 44.06], [2.25, 2.84, 44.06], [6.1, 5.16, 42.79], [2.49, 4.75, 42.79], [2.11, 7.04, 42.79], [0.31, 4.07, 42.79], [2.26, 2.84, 41.52], [4.22, 5.6, 41.52], [3.81, 8.07, 40.67], [1.84, 5.32, 40.67], [7.79, 5.75, 39.4], [3.58, 6.16, 39.41], [3.95, 3.88, 39.4], [5.76, 6.85, 39.4], [1.85, 5.32, 38.14], [3.81, 8.07, 38.14], [4.22, 5.6, 37.29], [2.25, 2.84, 37.29], [6.09, 5.2, 36.02], [2.49, 4.74, 36.01], [2.15, 6.99, 35.99], [0.29, 4.14, 35.98], [2.13, 2.86, 34.71], [4.21, 5.57, 34.75], [3.98, 8.04, 33.98], [1.9, 5.2, 33.72], [7.81, 5.71, 32.69], [3.66, 6.25, 32.62], [3.97, 3.91, 32.55], [5.84, 6.65, 32.58], [2.05, 3.07, 30.52], [3.94, 8.1, 31.52], [6.86, 1.77, 50.84], [4.74, 10.29, 50.84], [0.88, 1.56, 49.59], [5.16, 1.04, 49.59], [4.82, 3.27, 49.67], [2.87, 0.5, 49.66], [4.83, 10.27, 48.28], [6.87, 1.86, 48.28], [6.45, 4.38, 47.47], [4.46, 1.66, 47.47], [2.57, 2.06, 46.18], [6.19, 2.47, 46.18], [6.55, 0.19, 46.17], [0.55, 3.16, 46.17], [4.45, 1.63, 44.91], [6.42, 4.39, 44.91], [6.83, 1.91, 44.06], [4.86, 10.22, 44.06], [0.89, 1.47, 42.79], [5.09, 1.07, 42.79], [4.72, 3.35, 42.79], [2.92, 0.38, 42.79], [4.86, 10.22, 41.52], [6.83, 1.91, 41.52], [6.42, 4.38, 40.67], [4.45, 1.63, 40.67], [2.57, 2.06, 39.4], [6.19, 2.47, 39.41], [6.56, 0.19, 39.4], [0.54, 3.16, 39.4], [4.45, 1.63, 38.14], [6.42, 4.39, 38.14], [6.83, 1.91, 37.29], [4.86, 10.22, 37.29], [0.88, 1.45, 36.02], [5.07, 1.07, 36.04], [4.72, 3.37, 36.03], [2.9, 0.38, 36.06], [4.88, 10.26, 34.77], [6.78, 1.88, 34.73], [6.33, 4.39, 33.83], [4.29, 1.68, 33.99], [2.43, 2.05, 32.57], [5.92, 2.42, 32.68], [6.41, 0.3, 32.52], [0.32, 3.35, 32.47], [4.24, 1.61, 31.44], [6.12, 3.22, 30.59], [1.64, 9.14, 50.84], [7.35, 6.6, 50.84], [3.49, 8.93, 49.59], [7.77, 8.41, 49.59], [7.42, 10.65, 49.67], [5.48, 7.87, 49.66], [7.44, 6.58, 48.28], [1.66, 9.24, 48.28], [1.24, 0.69, 47.47], [7.06, 9.04, 47.47], [5.18, 9.43, 46.18], [0.98, 9.84, 46.18], [1.34, 7.57, 46.17], [3.15, 10.53, 46.17], [7.06, 9.01, 44.91], [1.2, 0.7, 44.91], [1.62, 9.28, 44.06], [7.47, 6.53, 44.06], [3.5, 8.85, 42.79], [7.7, 8.44, 42.79], [7.33, 10.73, 42.79], [5.52, 7.75, 42.79], [7.47, 6.53, 41.52], [1.62, 9.28, 41.52], [1.2, 0.7, 40.67], [7.06, 9.01, 40.67], [5.18, 9.44, 39.4], [0.98, 9.85, 39.41], [1.34, 7.56, 39.4], [3.15, 10.54, 39.4], [7.06, 9.01, 38.14], [1.2, 0.7, 38.14], [1.62, 9.28, 37.29], [7.47, 6.53, 37.29], [3.54, 8.85, 36.02], [7.72, 8.46, 36.04], [7.36, 10.72, 36.08], [5.56, 7.72, 36.06], [7.5, 6.54, 34.74], [1.7, 9.18, 34.73], [1.22, 0.62, 33.94], [7.11, 9.1, 34.01], [5.3, 9.42, 32.59], [1.15, 9.75, 32.58], [1.55, 7.36, 32.55], [3.26, 10.48, 32.62], [7.26, 8.81, 31.64], [1.15, 0.66, 31.48]], "largest_force_eV_per_A": 0.043}, "notes_on_the_results": {"warnings": ["Alone, the slab of SiGe has states deep in its gap, as a face that isn't fully reconstructed does. Its bare levels, the dipole and the work may therefore be far from a real surface's, and so may the line-up where the crystals hardly bond.", "The joined cell has rearranged, moving an atom of F in YF₃ by 2.4 Å, and another search could end elsewhere.", "The crystals have begun to react or mix, and the values include that. These atoms have lost at least half of their shortest bonds to their own crystal, and are bonded to the other: 2 F of YF₃ (from Y to Si)."]}, "run_times": ["structure search with the learned potential PET-MAD and D3 (248 atoms): 1,016 s on 16 vCPUs (AMD EPYC).", "r²SCAN+rVV10 potentials and edges of a bulk crystal in our DFT code, 2 runs (2 to 16 atoms): 3 to 5 s each on 16 vCPUs (AMD EPYC).", "HSE06 band edges of a bulk crystal in our DFT code, 2 runs (2 to 16 atoms): 4 to 9 s each on 16 vCPUs (AMD EPYC, Intel Xeon).", "r²SCAN+rVV10 relaxation of a slab in our DFT code, 3 runs (104 to 248 atoms): 88 to 1,636 s each on 16 vCPUs (AMD EPYC).", "r²SCAN+rVV10 single point of a slab in our DFT code, 3 runs (104 to 248 atoms): 87 to 408 s each on 16 vCPUs (AMD EPYC)."]}